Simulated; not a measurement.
{"formula": "Ca5TaN5", "space_group": "Pbcm", "property": "effective masses", "method": {"name": "r²SCAN without spin–orbit coupling or phonons, as the bare bands' conductivity masses, averaged over each edge's carriers at 300 K", "program": "The DFT code and BoltzTraP2 26.3.1", "known_error": "We have no test on bands as narrow as its holes', whose masses depend strongly on the functional, and whose real carriers often hop as small polarons, while in our tests the electrons' masses of 12 semiconductors were 8% off HSE06's."}, "notes": ["A carrier's mass is the harmonic mean over directions.", "The distance to the next band is the least at one k-point, among the states within 0.1 eV of the edge.", "Coordinates of k are in the reciprocal axes of the conventional cell.", "The remaining notes are on the crystal's structure and ground state.", "The gap in r²SCAN is typically 20 to 30% too narrow, by our tests."], "structure": {"cell": {"a": 6.134, "b": 16.931, "c": 6.88}, "sites": [["Ca", "4c", 0.0287, 0.25, 0], ["Ca", "4d", 0.177, 0.0806, 0.25], ["Ca", "4d", 0.4966, 0.2351, 0.25], ["Ca", "8e", 0.3099, 0.5798, 0.0059], ["Ta", "4d", 0.2601, 0.4066, 0.25], ["N", "4d", 0.0403, 0.9431, 0.25], ["N", "4d", 0.1517, 0.676, 0.25], ["N", "4d", 0.4635, 0.4935, 0.25], ["N", "8e", 0.3423, 0.1569, 0.5221]], "relaxed_in": "r²SCAN", "starting_structure": "a guess, made by putting other elements into another crystal's structure, and relaxing or resizing it with learned potentials"}, "values": {"electron_mass_mₑ": 0.44, "electron_masses_by_direction_mₑ": {"along b": 0.39, "along c": 0.41, "along a": 0.54}, "electron_density_of_states_mass_mₑ": 0.43, "effective_density_of_conduction_states_at_300_K_per_cm3": 7.1e+18, "conduction_bottom_at": "Γ", "distance_to_the_next_conduction_band_eV": 0.49, "hole_mass_mₑ": 4.7, "hole_masses_by_direction_mₑ": {"along c": 2.5, "along b": 5.9, "along a": 14}, "hole_density_of_states_mass_mₑ": 4.8, "effective_density_of_valence_states_at_300_K_per_cm3": 2.7e+20, "valence_top_at": "zone-boundary point k = (0.5, 0, 0)", "distance_to_the_next_valence_band_eV": 0.0}, "ground_state": {"method": "r²SCAN", "program": "dft", "energy_above_hull_meV_per_atom": 0, "magnetic_order": "none"}, "run_times": {"this_property": ["r²SCAN single point with band energies, 6 runs (44 atoms, 18 k-points): from 25 s (bands at 24 k-points) to 97 s (bands at 154 k-points) on 16 vCPUs, summing to 6.8 min.", "BoltzTraP2, band interpolation and Boltzmann transport (44 atoms, 14 bands, 368 irreducible k-points): 10 s on 4 vCPUs (Intel Xeon).", "Together these used 1.8 vCPU-hours."]}}